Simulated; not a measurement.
{"formula": "CsCaCuH4", "space_group": "P2_1/m", "property": "Bader charges", "method": {"name": "r²SCAN, with Bader's analysis of the density", "program": "our DFT code", "known_error": "In our tests on over 100 crystals, our DFT code's and VASP's mean charges of an element differed by 0.01 e in the median, and by about 0.3 e at most, in perchlorates, where our DFT code's match a calculation with all the electrons."}, "notes": ["A Bader charge is not an oxidation state: in a salt it's usually smaller, and in an alloy it also counts how the atoms share the space.", "Our own script averages the atoms' charges, and gives any maximum of the density on a bond between two like atoms of a non-metal or metalloid to those atoms.", "The remaining notes are on the crystal's structure and ground state.", "The gap in r²SCAN is typically 20 to 30% too narrow, by our tests."], "structure": {"cell": {"a": 5.255, "b": 5.468, "c": 8.066, "beta": 98.73}, "sites": [["Cs", "2e", 0.2436, 0.25, 0.4047], ["Ca", "2e", 0.7178, 0.25, 0.9823], ["Cu", "2e", 0.1932, 0.25, 0.8323], ["H", "2e", 0.1871, 0.25, 0.0323], ["H", "2e", 0.9049, 0.25, 0.7314], ["H", "4f", 0.3673, 0.0154, 0.7985]], "relaxed_in": "r²SCAN", "starting_structure": "a guess, made by putting other elements into another crystal's structure, and relaxing or resizing it with learned potentials"}, "values": {"mean_charges_e": {"Cs": 0.77, "Ca": 1.49, "Cu": 0.03, "H": -0.57}, "mean_basin_volumes_Å3": {"Cs": 38.1, "Ca": 14.1, "Cu": 16.8, "H": 11.4}}, "ground_state": {"method": "r²SCAN", "program": "our DFT code", "energy_above_hull_meV_per_atom": 0, "magnetic_order": "none"}, "run_times": {"this_property": ["Our DFT code, r²SCAN single point with Bader charges (14 atoms, 168 k-points): 17 s on 4 vCPUs (Intel Xeon)."]}}